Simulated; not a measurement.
{"material": "Pn-3m Ag₂O(100) on R-3m KLaTe₂(10-14)", "family": "junctions of semiconductors and insulators", "design": {"substrate": "KLaTe2", "film": "Ag2O", "fit": 1}, "method": "One abrupt interface between two stoichiometric slabs in vacuum, at 0 K, with the film strained to the substrate. Indices are on the axes of each space group's standard setting. Each crystal was relaxed beforehand in r²SCAN+rVV10 in VASP. The learned potential PET-MAD ranked its faces and endings, and with D3 chose the arrangement, and but for magnetic metals and some other magnets set the film's thinning and inner displacements and each slab's far face, which DFT holds as they are. r²SCAN+rVV10 in our DFT code (PAW, 480 eV, dipole correction) relaxed up to 6 Å on each side of the interface, and the same atoms of each slab alone, for up to three pairs of endings. The values are those of the pair with the highest work of separation less the cost of its two cuts, which is the potential's less what the bare slabs gain in DFT. Band edges are those of the unstrained bulk crystals in HSE06, plus any spin–orbit shift from r²SCAN in VASP, lined up by the atoms' potentials in each slab's middle, and followed to the interface along any field there.", "check_against_measurements": {"summary": "The valence offsets were compared with published measurements on 103 pairs, whatever face was measured, and the conduction offsets on 40, many of them derived from measured gaps. They were 0.91 and 0.93 eV off (root mean square). Half of the valence offsets were within 0.38 eV, but 19 missed by over 1 eV, and the worst by 3.9 eV. Sorted afterwards, those with a face that is said to be made neutral by a partly filled plane, or with a warning of a field, did no better than predicting no change, and those with a gap of over 6 eV were about 1.2 eV off. The work and the dipole are unchecked. About a fifth of the library was added after this comparison: most of its magnets, ordered alloys and semimetals, every crystal of over 24 atoms, and those with Pr, Nd or a noble gas.", "properties": {"valence offset": {"bar": "missed, with a mean error in a change of 0.92 eV, against a bar of 0.35 and 1.76 for predicting no change", "least_change_taken_as_resolved": "0.95 eV"}, "conduction offset": {"bar": "missed, with a mean error in a change of 0.70 eV, against a bar of 0.35 and 1.42 for predicting no change", "least_change_taken_as_resolved": "0.95 eV"}}}, "known_limit": "Our DFT code often warns that a k-mesh, which is shifted off Γ, lacks the crystal's symmetry. For 107 bulk crystals with that warning, the HSE06 gaps were within 0.1 eV of VASP's. Its effect on the slabs is untested.", "warnings": ["Nothing tests how far the two crystals would react in time, or whether this interface could be grown. Other faces, endings or oxygen contents can give very different values."], "caution": "Some of these results are doubtful; see the notes after them.", "substrate": {"formula": "KLaTe2", "space_group": "R-3m", "lattice_lengths_A": [4.692, 4.692, 24.261], "face": "(10-14)", "cells_in_the_ending": 1, "outer_planes_before_relaxing": "KLaTe₂, KLaTe₂ at 3.5 Å", "on_the_relaxed_bare_face": "each element's outermost atom lies at a depth of 0.0 Å for Te, 0.1 Å for K and 0.4 Å for La", "hse06_gap_eV": 1.96, "r2scan_rvv10_gap_without_spin_orbit_coupling_eV": 1.93, "spin_orbit_coupling_included": true, "bare_ionisation_energy_eV": 4.82, "bare_electron_affinity_eV": 2.86}, "film": {"formula": "Ag2O", "space_group": "Pn-3m", "lattice_lengths_A": [4.729, 4.729, 4.729], "face": "(100)", "cells_in_the_ending": 1, "outer_planes_before_relaxing": "Ag, O at 1.2 Å, Ag₂ at 2.4 Å (the cut goes through a plane of Ag₂, and leaves it partly filled, with Ag)", "on_the_relaxed_bare_face": "each element's outermost atom lies at a depth of 0.0 Å for Ag and 0.2 Å for O", "note": "The lattice lengths are the unstrained crystal's, and the bare levels the strained film's.", "hse06_gap_eV": 1.03, "r2scan_rvv10_gap_without_spin_orbit_coupling_eV": 0.24, "spin_orbit_coupling_included": true, "bare_ionisation_energy_eV": 5.36, "bare_electron_affinity_eV": 4.33}, "fit": "2 cells of Ag₂O(100) on 1 of KLaTe₂(10-14), with [010] along [1-210], in 45.7 Å² and 84 atoms; the film is strained by +2.9% and −0.8% in the plane and −2.1% along its normal", "values": {"valence_offset_eV": -0.69, "conduction_offset_eV": -1.62, "work_of_separation_J_per_m2": 1.64, "shortest_distance_across_A": 2.2, "interface_dipole_eV": -0.16, "alignment": "staggered (type II), with the lower conduction edge in Ag₂O and the higher valence edge in KLaTe₂"}, "standard_errors": {}, "definitions": {"valence_offset_eV": "The film's valence edge less the substrate's.", "conduction_offset_eV": "The film's conduction edge less the substrate's.", "work_of_separation_J_per_m2": "The energy to part the interface into two relaxed slabs, with the film still strained.", "shortest_distance_across_A": "The shortest distance between an atom of the substrate and one of the film.", "interface_dipole_eV": "How far joining raises the film's levels against the substrate's, from where a common vacuum level puts them."}, "search": ["the learned potential PET-MAD, with D3's dispersion, relaxed 32 placings, and has a work of separation of 1.68 J/m² for this one", "KLaTe₂ ends, before relaxing and in one cell of its face, in KLaTe₂, KLaTe₂ at 3.5 Å", "Ag₂O ends, before relaxing and in one cell of its face, in Ag, O at 1.2 Å, Ag₂ at 2.4 Å (the cut goes through a plane of Ag₂, and leaves it partly filled, with Ag)"], "other_endings": [], "bonding": "shortest distance across 2.20 Å (O–La, the film's atom first); contacts within 1.17 times their covalent radii and 0.7 Å of both atoms' shortest: O–La 2.2 per nm² at 2.20 Å, Ag–Te 4.4 per nm² at 2.62–2.64 Å, O–K 2.2 per nm² at 2.70 Å, Ag–K 2.2 per nm² at 3.19 Å", "structure": {"cell_A": [[4.692, 0.0, 0.0], [0.0, 9.734, 0.0], [0.0, 0.0, 56.0]], "symbols": "Te K La Te Te K La Te Te K La Te Te K La Te Te K La Te Te K La Te Ag O Ag Ag O Ag Ag O Ag Ag O Ag Ag O Ag Ag O Ag Ag O Ag Ag O Ag Ag O Ag Ag O Ag Ag O Ag Ag O Ag Ag O Ag Ag O Ag Ag O Ag Ag O Ag Ag O Ag Ag O Ag Ag O Ag Ag O Ag", "substrate_atoms": 24, "positions_from_the_learned_potential_A": [[0.0, 1.09, 7.62], [2.35, 8.15, 7.77], [2.35, 3.17, 8.0], [4.69, 5.43, 7.93], [2.35, 3.32, 11.12], [4.69, 0.67, 11.14], [0.0, 5.57, 11.15], [2.34, 7.78, 11.29], [0.0, 5.58, 14.4], [2.35, 2.95, 14.53], [2.35, 7.82, 14.53], [4.69, 0.32, 14.67], [2.35, 7.85, 17.77], [4.69, 5.21, 17.91], [4.69, 0.34, 17.91], [2.35, 2.58, 18.04], [4.69, 0.38, 21.13], [2.33, 7.44, 21.22], [2.34, 2.63, 21.28], [4.68, 4.82, 21.42], [2.43, 2.76, 24.49], [4.61, 0.01, 24.86], [0.04, 5.0, 24.84], [2.38, 7.22, 24.57], [3.91, 9.23, 48.38], [2.44, 7.66, 48.17], [1.49, 8.95, 46.9], [3.72, 6.67, 46.94], [0.38, 0.64, 45.86], [3.89, 9.18, 44.66], [1.53, 6.73, 44.66], [2.7, 7.97, 43.5], [1.52, 9.18, 42.34], [3.87, 6.75, 42.34], [0.35, 0.67, 41.19], [3.87, 9.19, 40.03], [1.53, 6.75, 40.03], [2.7, 7.97, 38.87], [1.52, 9.18, 37.71], [3.87, 6.75, 37.71], [0.35, 0.67, 36.56], [3.87, 9.19, 35.4], [1.53, 6.75, 35.4], [2.7, 7.97, 34.24], [1.52, 9.18, 33.08], [3.87, 6.75, 33.08], [0.35, 0.67, 31.93], [3.99, 9.03, 30.79], [1.64, 6.62, 30.75], [2.93, 7.74, 29.59], [1.58, 9.07, 28.7], [3.97, 6.25, 28.53], [0.29, 0.3, 27.47], [1.67, 6.87, 27.11], [3.91, 4.36, 48.38], [2.44, 2.79, 48.17], [1.49, 4.08, 46.9], [3.72, 1.81, 46.94], [0.38, 5.51, 45.86], [3.89, 4.31, 44.66], [1.53, 1.86, 44.66], [2.7, 3.1, 43.5], [1.52, 4.31, 42.34], [3.87, 1.89, 42.34], [0.35, 5.53, 41.19], [3.87, 4.32, 40.03], [1.53, 1.88, 40.03], [2.7, 3.1, 38.87], [1.52, 4.31, 37.71], [3.87, 1.89, 37.71], [0.35, 5.53, 36.56], [3.87, 4.32, 35.4], [1.53, 1.88, 35.4], [2.7, 3.1, 34.24], [1.52, 4.31, 33.08], [3.87, 1.89, 33.08], [0.35, 5.53, 31.93], [3.9, 4.26, 30.78], [1.57, 1.88, 30.79], [2.76, 3.05, 29.57], [1.4, 4.11, 28.39], [3.94, 1.61, 28.62], [0.09, 5.01, 27.04], [1.78, 1.74, 26.82]], "relaxed_positions_A": [[0.0, 1.09, 7.62], [2.35, 8.15, 7.77], [2.35, 3.17, 8.0], [4.69, 5.43, 7.93], [2.35, 3.32, 11.12], [4.69, 0.67, 11.14], [0.0, 5.57, 11.15], [2.34, 7.78, 11.29], [0.0, 5.58, 14.4], [2.35, 2.95, 14.53], [2.35, 7.82, 14.53], [4.69, 0.32, 14.67], [2.35, 7.85, 17.77], [4.69, 5.21, 17.91], [4.69, 0.34, 17.91], [2.35, 2.58, 18.04], [4.68, 0.37, 21.15], [2.33, 7.45, 21.19], [2.34, 2.61, 21.26], [4.68, 4.81, 21.45], [2.44, 2.71, 24.51], [4.63, -0.02, 24.86], [0.04, 4.96, 24.85], [2.39, 7.21, 24.55], [3.92, 9.25, 48.37], [2.45, 7.68, 48.16], [1.51, 8.97, 46.89], [3.73, 6.69, 46.93], [0.39, 0.66, 45.85], [3.9, 9.2, 44.65], [1.54, 6.75, 44.66], [2.71, 7.99, 43.49], [1.54, 9.2, 42.33], [3.88, 6.78, 42.34], [0.36, 0.69, 41.18], [3.88, 9.21, 40.02], [1.54, 6.77, 40.02], [2.71, 7.99, 38.86], [1.54, 9.2, 37.7], [3.88, 6.78, 37.71], [0.36, 0.69, 36.55], [3.88, 9.21, 35.39], [1.54, 6.77, 35.39], [2.71, 7.99, 34.24], [1.54, 9.2, 33.08], [3.88, 6.78, 33.08], [0.36, 0.69, 31.92], [3.99, 9.05, 30.81], [1.65, 6.64, 30.76], [2.97, 7.73, 29.61], [1.6, 9.04, 28.72], [3.97, 6.27, 28.5], [0.29, 0.29, 27.52], [1.65, 6.89, 27.06], [3.92, 4.38, 48.37], [2.45, 2.81, 48.16], [1.51, 4.1, 46.89], [3.73, 1.83, 46.93], [0.39, 5.53, 45.85], [3.9, 4.33, 44.65], [1.54, 1.88, 44.66], [2.71, 3.12, 43.49], [1.54, 4.33, 42.33], [3.88, 1.91, 42.34], [0.36, 5.55, 41.18], [3.88, 4.34, 40.02], [1.54, 1.9, 40.02], [2.71, 3.12, 38.86], [1.54, 4.33, 37.7], [3.88, 1.91, 37.71], [0.36, 5.55, 36.55], [3.88, 4.34, 35.39], [1.54, 1.9, 35.39], [2.71, 3.12, 34.24], [1.54, 4.33, 33.08], [3.88, 1.91, 33.08], [0.36, 5.55, 31.92], [3.9, 4.28, 30.78], [1.58, 1.9, 30.78], [2.76, 3.08, 29.57], [1.4, 4.11, 28.38], [3.95, 1.64, 28.65], [0.07, 5.0, 27.05], [1.75, 1.72, 26.83]], "largest_force_eV_per_A": 0.054}, "notes_on_the_results": {"warnings": ["Ag₂O's bare levels, and so the dipole, are those of its partly filled plane, and may be far from a real surface's. So may the line-up, where the crystals hardly bond."]}, "run_times": ["structure search with the learned potential PET-MAD and D3 (84 atoms): 152 s on 16 vCPUs (AMD EPYC).", "r²SCAN+rVV10 potentials and edges of a bulk crystal in our DFT code, 2 runs (4 to 6 atoms): 4 to 5 s each on 16 vCPUs (AMD EPYC).", "HSE06 band edges of a bulk crystal in our DFT code, 2 runs (4 to 6 atoms): 6 to 9 s each on 16 vCPUs (AMD EPYC).", "r²SCAN+rVV10 relaxation of a slab in our DFT code, 3 runs (24 to 84 atoms): 25 to 257 s each on 16 vCPUs (AMD EPYC, Intel Xeon).", "r²SCAN+rVV10 single point of a slab in our DFT code, 3 runs (24 to 84 atoms): 20 to 160 s each on 16 vCPUs (AMD EPYC, Intel Xeon)."]}